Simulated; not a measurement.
{"subject": "a clean grain boundary", "material": "TiN (rock salt)", "boundary": "Σ3 (55-1)/(117)[1-10] asymmetric tilt boundary", "method": "Plane-wave PAW DFT in our DFT code, at 0 K, without vibrations or spin–orbit coupling. The cell is a periodic bicrystal of 168 atoms, with two equivalent boundaries about 13 Å apart. r²SCAN relaxed its atoms (to 0.01 eV/Å, from a shaken start in place of the program's test for saddles) and its third vector, with the other two held at r²SCAN's bulk lattice. The boundary's energy is the bicrystal's excess over the perfect crystal, on the same k-points in the plane. The work of separation is the energy to part one boundary into two faces in the same repeat, so it has no plastic work and no larger reconstruction. The faces are as the cut leaves them, and may keep part of the boundary. r²SCAN relaxed the faces on a coarser mesh, and their energy is on the bicrystal's. The values in PBEsol and RPBE are single points on r²SCAN's structures, scaled evenly to each method's own bulk volume. The bicrystal's mesh has 52 k-points, a Gaussian smearing of 0.15 eV is extrapolated to none, and the smooth cutoff's middle is 510 eV in r²SCAN, 480 eV in PBEsol and 480 eV in RPBE. The search for lower electronic states was on for these energies.", "search": "Potentials only proposed the structures. 1,706 trials, many with annealing, varied the grains' slide and the boundary's number of atoms, in repeats of up to 2 coincidence cells, at the crystal's own composition. Most ran on the learned potential NEP89, and the learned potential PET-MAD ranked the best. The first two searches, which were independent, did not end on the same energy. r²SCAN relaxed 4 candidates, and this is the lowest that ended soundly, or the simplest within 0.003 J/m² plus 0.7% of it. The cut is the weakest that the potential found among 123 flat and wavy ones, with the two weakest compared in r²SCAN.", "lab_check": "Our energies of conducting compounds' boundaries have no lab check, as we found no usable measurement.", "our_tests": "These are of samples from all our crystals. Of 62 boundaries searched again, about three times as long and from other seeds, 4 fell by 3 to 5% in energy and no other by over 1%. In 30, grains 1.7 times as thick changed the energy by 1.3% on average (at most 6.5%), and the excess volume by 0.03 Å (10% of its mean). Relaxing 13 again, with no symmetry and the program's own tolerances and test for saddles, left 12 within 0.5%, while one grain of the other transformed. On six, VASP's r²SCAN was within 3% of our DFT code's in the work of separation, and in the energy within 4%, or 0.003 J/m² for a twin of 0.02.", "doubts": ["Its work of separation is an upper bound, as a larger repeat or a further search may find a weaker cut.", "Some of these results are doubtful; see the notes after them."], "geometry": {"disorientation_deg": 60.0, "lower_grain's_directions": {"x": "[1-10]", "y": "[-1 -1 -10]"}, "r²SCAN_lattice_constants_A": [4.232, 4.232, 4.232], "in_series": ["the misorientation of the (111) twin, on other planes through [1-10], at 43.3° (the plane's inclination to (111))"]}, "boundary_energy_J_m2": {"r²SCAN": 1.981, "PBEsol": 2.086, "RPBE": 1.667}, "r²SCAN_plain_faces": {"about": "r²SCAN relaxed the perfect crystal's slab, 14 Å thick or more and in its smallest repeat, at the flat cut on this plane that the potential found weakest. Where the grains' planes differ, it's the mean of their two slabs. The work to those faces is the work of that cleaving less the boundary's energy.", "work_of_cleaving_the_perfect_crystal_J_m2": 5.04, "work_of_separation_to_those_faces_J_m2": 3.06}, "r²SCAN_form": {"about": "A bond joins unlike atoms within 2.64 Å, so any between like atoms go uncounted. An atom is disturbed if its nearest shells, of twelve or more atoms, lie, as a root mean square, over a tenth of the shortest bond from their places in either grain. A hole's radius is the distance from its middle to the nearest nucleus. Counts are for one boundary.", "excess_volume_A3_per_A2": 0.49, "repeat_in_coincidence_cells": 2, "repeat's_area_A2": 64.0, "the_boundary's_plane_is": "no mirror or glide plane", "disturbed_atoms_per_nm2": 71.9, "net_bonds_missing_per_nm2": 18.8, "bonds_cut_in_separation_per_nm2": 25.0, "shortest_distances_A": {"bicrystal": {"N–N": 2.57, "N–Ti": 1.99, "Ti–Ti": 2.77}, "bulk": {"N–N": 2.99, "N–Ti": 2.12, "Ti–Ti": 2.99}}, "roomiest_hole's_radius_A": {"bicrystal": 2.03, "bulk": 1.83}}, "r²SCAN_sites": {"about": "The 12 most disturbed of the boundary's unlike sites, and then the bulk's.", "columns": ["element", "height_over_the_boundary_A", "in_each_repeat", "bonds", "shortest_bond_A", "mean_bond_A", "voronoi_volume_A3", "bader_charge_e"], "rows": [["N", -0.18, 1, 4, 2.0, 2.0, 11.2, -1.6], ["N", -0.18, 1, 4, 1.99, 2.0, 11.2, -1.6], ["N", 0.98, 1, 5, 2.03, 2.09, 10.8, -1.77], ["Ti", -1.08, 1, 6, 2.1, 2.15, 10.1, 1.68], ["Ti", -1.09, 1, 6, 2.11, 2.14, 10.0, 1.69], ["N", -0.8, 1, 5, 1.99, 2.1, 10.7, -1.72], ["N", -0.79, 1, 5, 1.99, 2.1, 10.8, -1.71], ["Ti", 0.68, 1, 6, 2.13, 2.15, 10.2, 1.69], ["Ti", 0.65, 1, 5, 2.1, 2.12, 11.5, 1.45], ["Ti", -0.47, 1, 5, 2.01, 2.07, 10.6, 1.92], ["Ti", -1.48, 1, 5, 2.0, 2.08, 10.7, 1.92], ["N", 2.18, 1, 5, 2.05, 2.09, 10.9, -1.8], ["Ti", "bulk", null, 6, 2.12, 2.12, 9.5, 1.83], ["N", "bulk", null, 6, 2.12, 2.12, 9.5, -1.83]]}, "r²SCAN_other_forms": [{"repeat_in_coincidence_cells": 1, "boundary_energy_J_m2": 2.061, "excess_volume_A3_per_A2": 0.51}, {"repeat_in_coincidence_cells": 1, "boundary_energy_J_m2": 2.078, "excess_volume_A3_per_A2": 0.55}], "r²SCAN_structure": {"about": "The relaxed bicrystal, in Cartesian Å. One boundary lies at z = 12.93, and the other at about 0.", "cell": [[5.985, 0.0, 0.0], [1.496, 10.686, 0.0], [-2.993, -1.275, 25.869]], "atoms": ["N 0.75 4.22 0.43", "N 3.74 4.22 0.43", "Ti 3.85 6.19 0.72", "Ti 6.62 6.20 0.72", "Ti 5.24 2.90 0.72", "N 3.77 1.36 1.05", "N 6.74 8.34 1.05", "N 3.73 8.34 1.05", "N 0.72 1.36 1.05", "Ti 3.74 10.55 1.33", "Ti 6.73 10.49 1.35", "Ti 2.25 3.98 1.74", "N 2.25 5.96 2.11", "N 5.24 6.09 2.16", "Ti 5.23 8.16 2.45", "Ti 2.25 8.06 2.47", "N 2.25 10.14 2.82", "N 5.24 10.18 2.82", "Ti 0.75 1.61 3.08", "Ti 3.74 1.61 3.09", "N 3.70 3.65 3.33", "N 0.79 3.65 3.33", "Ti 3.76 5.69 3.59", "Ti 0.73 5.69 3.59", "N 0.75 7.86 3.94", "N 3.74 7.87 3.94", "Ti 3.74 9.98 4.23", "Ti 6.74 9.97 4.24", "N 5.24 1.39 4.52", "N 2.24 1.38 4.52", "Ti 5.24 3.49 4.73", "Ti 2.25 3.45 4.86", "N 2.24 5.55 5.10", "N 5.24 5.55 5.11", "Ti 5.24 7.64 5.39", "Ti 2.25 7.63 5.44", "N 5.24 9.73 5.72", "N 2.24 9.74 5.72", "Ti 0.75 1.16 5.98", "Ti 3.74 1.17 5.99", "N 0.74 3.26 6.29", "N 3.75 3.26 6.29", "Ti 0.75 5.34 6.59", "Ti 3.74 5.34 6.59", "N 3.73 7.42 6.90", "N 0.76 7.43 6.90", "Ti 3.74 9.52 7.20", "Ti 0.75 9.52 7.21", "N 2.24 0.95 7.47", "N 5.24 0.95 7.47", "Ti 5.24 3.05 7.75", "Ti 2.24 3.05 7.80", "N 2.24 5.13 8.08", "N 5.24 5.13 8.09", "Ti 5.24 7.23 8.33", "Ti 2.24 7.19 8.46", "N 5.24 9.30 8.67", "N 2.24 9.30 8.67", "Ti 0.74 0.71 8.95", "Ti 3.74 0.70 8.96", "N 3.74 2.82 9.25", "N 0.75 2.82 9.25", "Ti 3.72 4.99 9.60", "Ti 0.76 5.00 9.60", "N 0.71 7.04 9.86", "N 3.78 7.03 9.86", "Ti 3.74 9.08 10.10", "Ti 0.75 9.07 10.10", "N 2.24 0.51 10.36", "N -0.75 0.55 10.37", "Ti -0.75 2.62 10.72", "Ti 2.25 2.53 10.74", "N 2.25 4.59 11.03", "N 5.24 4.72 11.08", "Ti 5.24 6.70 11.45", "Ti 0.75 0.20 11.84", "Ti 3.74 0.13 11.86", "N 0.77 9.32 12.13", "N 3.75 2.34 12.13", "N 0.74 2.35 12.14", "N 3.71 9.33 12.14", "Ti 2.24 7.78 12.47", "Ti 0.86 4.49 12.47", "Ti 3.63 4.50 12.47", "N 0.75 6.46 12.76", "N 3.74 6.46 12.76", "Ti -0.75 1.95 13.59", "Ti 2.25 2.03 13.62", "N 2.24 4.16 13.91", "N 3.73 0.47 13.93", "N 0.75 0.46 13.94", "Ti 0.73 9.67 14.10", "Ti 3.76 9.67 14.10", "N 2.24 8.21 14.44", "N 5.24 8.26 14.58", "Ti 3.85 6.82 14.72", "Ti 0.64 6.82 14.72", "N -0.75 5.36 15.11", "Ti 3.74 3.87 15.38", "Ti 0.76 3.87 15.38", "N -0.75 2.43 15.63", "N 2.25 2.34 15.73", "Ti 0.75 0.93 15.93", "Ti 3.74 0.92 15.93", "N 2.24 -0.54 16.27", "N -0.75 -0.54 16.27", "Ti 2.24 8.67 16.55", "Ti 5.24 8.67 16.63", "N 3.74 7.21 16.85", "N 0.75 7.21 16.85", "Ti -0.75 5.75 17.15", "Ti 2.24 5.79 17.24", "N 3.74 4.29 17.43", "N 0.75 4.29 17.43", "Ti -0.75 2.82 17.71", "Ti 2.24 2.82 17.74", "N 0.74 1.35 18.03", "N 3.75 1.35 18.03", "Ti 2.24 -0.12 18.35", "Ti -0.74 -0.12 18.37", "N 2.24 9.10 18.63", "N -0.75 9.11 18.66", "Ti 0.75 7.64 18.93", "Ti 3.74 7.64 18.93", "N 2.24 6.18 19.25", "N -0.75 6.18 19.25", "Ti 0.75 4.70 19.53", "Ti 3.74 4.71 19.53", "N -0.75 3.23 19.80", "N 2.24 3.23 19.81", "Ti 3.74 1.77 20.13", "Ti 0.75 1.77 20.13", "N -0.75 0.30 20.40", "N 2.24 0.31 20.43", "Ti -0.76 9.53 20.69", "Ti 2.25 9.53 20.70", "N 0.74 8.06 21.03", "N 3.75 8.06 21.03", "Ti 2.24 6.59 21.32", "Ti -0.75 6.59 21.34", "N 3.74 5.12 21.62", "N 0.75 5.12 21.62", "Ti 2.24 3.62 21.82", "Ti -0.75 3.66 21.91", "N 3.74 2.20 22.20", "N 0.75 2.20 22.20", "Ti -0.75 0.74 22.43", "Ti 2.25 0.74 22.51", "N -2.25 -0.74 22.79", "N 0.75 -0.73 22.79", "Ti 0.74 8.49 23.12", "Ti 3.74 8.48 23.13", "N 2.24 7.07 23.33", "N -0.75 6.98 23.42", "Ti 3.73 5.54 23.67", "Ti 0.75 5.54 23.68", "N -0.75 4.05 23.95", "Ti -2.14 2.59 24.34", "Ti 0.64 2.59 24.34", "N -0.75 1.15 24.47", "N 2.25 1.20 24.62", "Ti 0.73 -0.26 24.95", "Ti -2.23 -0.26 24.96", "N 3.74 8.95 25.12", "N 0.76 8.94 25.13", "N 2.24 5.25 25.14", "Ti 2.24 7.38 25.44", "Ti -0.75 7.46 25.47"]}, "notes_on_the_results": {"doubts": ["Few or none of the search's random starts led straight to this form, so a lower one may well exist."]}, "run_times": ["search for the boundary's low forms, on the learned potential NEP89 (in LAMMPS) and the learned potential PET-MAD, 4 runs: 400 to 890 s each on 16 vCPUs (AMD EPYC, Intel Xeon).", "r²SCAN relaxation of the bulk, in our DFT code (2 atoms): 16 s on 16 vCPUs (AMD EPYC).", "r²SCAN relaxation of one form of the boundary, with single points of it and of the perfect crystal, in our DFT code (168 atoms): 370 s on 32 vCPUs (AMD EPYC).", "r²SCAN relaxation of one form of the boundary, with single points of it and of the perfect crystal, in our DFT code, 3 runs (82 to 86 atoms): 183 to 484 s each on 16 vCPUs (AMD EPYC, Intel Xeon).", "r²SCAN single points of the bicrystal and the perfect crystal, in our DFT code (168 atoms): 1,507 s on 32 vCPUs (Intel Xeon).", "search for the weakest cut, on the learned potential PET-MAD (168 atoms): 108 s on 16 vCPUs (AMD EPYC).", "r²SCAN relaxation and single point of the cleaved cell, in our DFT code, 2 runs (168 atoms): 2,012 to 4,674 s each on 32 vCPUs (AMD EPYC).", "PBEsol relaxation of the bulk, in our DFT code (2 atoms): 14 s on 16 vCPUs (AMD EPYC).", "PBEsol single points of the bicrystal and the perfect crystal, in our DFT code (168 atoms): 1,242 s on 32 vCPUs (AMD EPYC 9755).", "PBEsol single point of the cleaved cell, in our DFT code (168 atoms): 622 s on 32 vCPUs (AMD EPYC).", "RPBE relaxation of the bulk, in our DFT code (2 atoms): 17 s on 16 vCPUs (AMD EPYC).", "RPBE single points of the bicrystal and the perfect crystal, in our DFT code (168 atoms): 1,508 s on 32 vCPUs (Intel Xeon).", "RPBE single point of the cleaved cell, in our DFT code (168 atoms): 2,508 s on 32 vCPUs (Intel Xeon).", "r²SCAN single points of the bicrystal and the perfect crystal, in our DFT code, 2 runs (82 to 86 atoms): 8,809 to 9,436 s each on 16 vCPUs (Intel Xeon).", "search for the perfect crystal's weakest flat cut, on the learned potential PET-MAD (48 atoms): 25 s on 8 vCPUs (AMD EPYC).", "r²SCAN relaxation and single point of the cleaved cell, in our DFT code, 2 runs (48 atoms): 4,233 to 7,055 s each on 16 vCPUs (Intel Xeon)."]}